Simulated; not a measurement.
{"formula": "Sr2Cu2NpSe5", "space_group": "C2/m", "property": "effective masses", "method": {"name": "r²SCAN+rVV10 without spin–orbit coupling or phonons, as the bare bands' conductivity masses, averaged over each edge's carriers at 300 K", "program": "The DFT code and BoltzTraP2 26.3.1", "known_error": "We have no test on magnets or on bands as narrow as its electrons', whose masses depend strongly on the functional, and whose real carriers often hop as small polarons."}, "notes": ["A carrier's mass is the harmonic mean over directions.", "The distance to the next band is the least at one k-point, among the states within 0.1 eV of the edge.", "The masses are averaged over magnetic domains.", "The moments are held in their order, which a real crystal may have lost at 300 K. Another order, even of nearly the same energy, can halve or double a heavy mass.", "In reality an actinide's 5f bands are much changed by spin–orbit coupling and by correlation, which are left out, so the figures for any edge that is made of them are only a rough guide.", "The remaining notes are on the crystal's structure and ground state.", "A partly filled 5f shell has several states in r²SCAN, and a calculation can end in one that is up to 0.1 eV per atom above the lowest, with another gap and another ranking of the magnetic orders.", "The ground state's moments on neptunium are the spins alone, without the orbital moments that spin–orbit coupling brings. The real moments on neptunium, and their order, may be quite different, or they may vanish.", "r²SCAN puts the filled 5f levels of neptunium too high and the empty ones too low, so the real gap may be much wider than r²SCAN's.", "r²SCAN+rVV10 can choose the wrong magnetic order, or give one to a crystal that really has none."], "caution": "Some of these results are doubtful; see the notes after them.", "values": {"electron_mass_mₑ": 3.5, "electron_masses_by_direction_mₑ": {"at 6° from c": 2.4, "along b": 4.3, "at 6° from the normal to the bc plane": 4.9}, "electron_density_of_states_mass_mₑ": 3.7, "effective_density_of_conduction_states_at_300_K_per_cm3": 1.8e+20, "distance_to_the_next_conduction_band_of_its_spin_eV": 0.05, "hole_mass_mₑ": 1.3, "hole_masses_by_direction_mₑ": {"along b": 0.68, "at 4° from a": 1.5, "at 4° from the normal to the ab plane": 7.2}, "hole_density_of_states_mass_mₑ": 1.9, "effective_density_of_valence_states_at_300_K_per_cm3": 6.5e+19, "distance_to_the_next_valence_band_of_its_spin_eV": 0.01}, "structure": {"cell": {"a": 13.534, "b": 4.125, "c": 9.609, "beta": 116.27}, "sites": [["Sr", "4i", 0.171, 0, 0.7001], ["Cu", "4i", 0.4423, 0, 0.7061], ["Np", "2a", 0, 0, 0], ["Se", "2d", 0, 0.5, 0.5], ["Se", "4i", 0.1581, 0, 0.3117], ["Se", "4i", 0.3796, 0, 0.0669]], "relaxed_in": "r²SCAN+rVV10", "starting_structure": "a guess, made by putting other elements into a structure that a learned potential had relaxed, and scaling its cell"}, "ground_state": {"method": "r²SCAN+rVV10", "program": "dft", "energy_above_hull_meV_per_atom": 0, "magnetic_order": "antiferromagnetic"}, "notes_on_the_results": {"notes": ["The gap of these bands, 0.58 eV, is well under HSE06's, 1.29, so their edges may be other states than the real ones, or have other shapes.", "The magnetic cell is twice as large as the crystal's primitive cell. That folds the bands, so the next band can be the same one, brought from another wavevector."]}, "run_times": {"this_property": ["r²SCAN+rVV10 single point with band energies, 5 runs (20 atoms, 96 k-points, spin-polarised): from 2.9 min (bands at 320 k-points) to 18 min (bands at 263 k-points) on 16 vCPUs, summing to 47 min.", "BoltzTraP2, band interpolation and Boltzmann transport (20 atoms, 14 bands, 584 irreducible k-points): 10 s on 4 vCPUs (AMD EPYC).", "Together these used 13 vCPU-hours."]}}